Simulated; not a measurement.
{"material": "I4/mmm ZrAl₃(001) on Pnma AgTe(100)", "family": "metals on semiconductors and insulators", "design": {"substrate": "AgTe", "film": "ZrAl3", "fit": 1}, "method": "Our DFT code. r²SCAN+rVV10 with PAW at 480 eV and a dipole correction, on two stoichiometric slabs that meet at one interface, in vacuum. A metal's slab is about 12 Å thick, and another's about 18 to 22 Å, or less in the densest crystals. The learned potential PET-MAD, with D3, thins the strained film, relaxes each slab's far face, and searches the placings of a few stored endings. It moves a magnetic metal, and some other magnets, only as a whole, and those thin as a usual metal does. For up to three pairs of endings, DFT then relaxes up to 6 Å on each side of the interface, with the rest of the film rigid, and the same atoms of each slab alone. The values are those of the pair with the highest work of separation less the cost of its two cuts, which is the potential's less what the bare slabs gain in DFT. Band edges are the unstrained bulk crystals' in HSE06, plus spin–orbit shifts from r²SCAN in VASP where an element is as heavy as Cu (in a magnet, only with Se, Br, Te or I). They are lined up by the atoms' potentials in each slab's middle, and followed to the interface along any field there. Where a metal's carriers enter r²SCAN's own bands, they are read just behind the relaxed atoms. The crystals were relaxed once beforehand in VASP's r²SCAN+rVV10, and PET-MAD ranked their faces.", "check_against_measurements": {"summary": "The barriers were compared with published measurements on 249 pairs, whatever face was measured and with a pair's two barriers related by its measured gap, and were 0.45 eV off for electrons and 0.53 for holes (root mean square), with the largest misses on wide gaps. Their differences between two substrates under one metal beat predicting none, though for electrons only narrowly without the gaps of over 5 eV, but those between two metals on one substrate didn't: they were 0.44 eV off against 0.38, though 70% of those measured at 0.2 eV or more had the right sign. The works were compared with those of 62 pairs, mostly from liquid drops on ceramics or glass and then raised by 28% (the median by which the solid metals' calculated surface energies exceed their liquids' measured surface tensions), and were 0.76 J/m² too high on average, most of all on nitrides, SiC and diamond, and their differences were worse than predicting none (1.04 against 0.54 J/m²). The dipole is unchecked. Where two metals' barriers were calculated to differ by 0.65 eV or more, the measured difference was typically a third of that, so a ranking of metals is the calculation's, and may not hold in real contacts. The 25 electron barriers that were calculated at 0.6 eV or less, with 1.5 eV or more for holes, were 0.5 eV too low on average. About a fifth of the library was added after this comparison: most of its magnets, ordered alloys and semimetals, every crystal of over 24 atoms, and those with Pr, Nd or a noble gas. Eleven electron barriers with those metals, seven of them Cr's, were then 0.77 eV off, or 0.43 without Cr on BN, which was 2.2 eV too low. Three more were stopped unfinished.", "properties": {"electron barrier": {"bar": "missed, with an error in a change of substrate of 0.63 eV, against a bar of 0.40 and 1.31 for predicting no change", "least_change_taken_as_resolved": "0.65 eV"}, "hole barrier": {"bar": "missed, with an error in a change of substrate of 0.80 eV, against a bar of 0.40 and 1.71 for predicting no change", "least_change_taken_as_resolved": "0.8 eV"}}, "failed": {"a barrier's change between two metals on one substrate": "an error of 0.44 eV, against a bar of 0.40 and 0.38 for predicting no change", "work of separation": "an error in a change of 1.04 J/m², against a bar of 0.45 and 0.54 for predicting no change"}}, "known_limit": "Against measurements of liquid metals on crystals with a gap, this method's works of separation did worse than predicting no change. They are those of ideal, clean faces, and can be many times the measured ones, above all on diamond, SiC and nitrides.", "no_result": "The band edges of bulk AgTe couldn't be calculated, so no DFT was run on the interface. The electrons did not reach self-consistency.", "run_times": ["r²SCAN+rVV10 potentials and edges of a bulk crystal in our DFT code (32 atoms): 20 s on 16 vCPUs (AMD EPYC).", "HSE06 band edges of a bulk crystal in our DFT code (32 atoms): 47 s on 60 vCPUs (Intel Xeon).", "a step, with no result: 2,082 s on 16 vCPUs (Intel Xeon).", "structure search with the learned potential PET-MAD and D3 (176 atoms): 299 s on 16 vCPUs (Intel Xeon)."]}